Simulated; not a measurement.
{"formula": "Rb2SiS4", "space_group": "C2/m", "property": "effective masses", "method": {"name": "r²SCAN+rVV10 without spin–orbit coupling or phonons, as the bare bands' conductivity masses, averaged over each edge's carriers at 300 K", "program": "The DFT code and BoltzTraP2 26.3.1", "known_error": "In our tests against HSE06 with spin–orbit coupling, r²SCAN's mean masses were 8% off for the electrons of 12 semiconductors and 13% off for the holes of nine, which were mostly too light."}, "notes": ["A carrier's mass is the harmonic mean over directions.", "The distance to the next band is the least at one k-point, among the states within 0.1 eV of the edge.", "Coordinates of k are in the reciprocal axes of the conventional cell.", "The remaining notes are on the crystal's structure and ground state.", "The gap in r²SCAN+rVV10 is typically 20 to 30% too narrow, by our tests."], "structure": {"cell": {"a": 14.055, "b": 7.068, "c": 9.361, "beta": 122.52}, "sites": [["Rb", "4i", 0.0861, 0, 0.3494], ["Rb", "4i", 0.3383, 0, 0.2106], ["Si", "4i", 0.3416, 0, 0.793], ["S", "4i", 0.1829, 0, 0.7568], ["S", "4i", 0.3741, 0, 0.6035], ["S", "8j", 0.085, 0.2562, 0.0374]], "relaxed_in": "r²SCAN+rVV10", "starting_structure": "a guess, made by putting other elements into another crystal's structure, and relaxing or resizing it with learned potentials"}, "values": {"electron_mass_mₑ": 1.7, "electron_masses_by_direction_mₑ": {"along b": 1.2, "at 14° from the normal to the bc plane": 1.3, "at 14° from c": 4.8}, "electron_density_of_states_mass_mₑ": 1.9, "effective_density_of_conduction_states_at_300_K_per_cm3": 6.4e+19, "conduction_bottom_at": "zone-boundary point k = (1, 0, −0.5)", "distance_to_the_next_conduction_band_eV": 0.33, "hole_mass_mₑ": 1.5, "hole_masses_by_direction_mₑ": {"along b": 0.54, "at 9° from [10−1]": 7.1, "at 17° from [101]": 18}, "hole_density_of_states_mass_mₑ": 4.4, "effective_density_of_valence_states_at_300_K_per_cm3": 2.3e+20, "valence_top_at": "zone-boundary point k = (1, 0, 0)", "distance_to_the_next_valence_band_eV": 0.03}, "ground_state": {"method": "r²SCAN+rVV10", "program": "dft", "energy_above_hull_meV_per_atom": 0, "magnetic_order": "none"}, "run_times": {"this_property": ["r²SCAN+rVV10 single point with band energies, 5 runs (14 atoms, 30 k-points): from 7 s (bands at 44 k-points) to 16 s (bands at 254 k-points) on 16 vCPUs (AMD EPYC), summing to 66 s.", "r²SCAN+rVV10 single point with band energies (14 atoms, 30 k-points, bands at 1 k-point): 5 s on 4 vCPUs (AMD EPYC).", "BoltzTraP2, band interpolation and Boltzmann transport (14 atoms, 6 bands, 484 irreducible k-points): 5 s on 4 vCPUs (AMD EPYC).", "Together these used 18 vCPU-minutes."]}}